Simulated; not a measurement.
{"material": "amorphous Si₄₉Sr₄₄Ti₇ oxynitride with 14% N", "family": "silicate, aluminate and oxynitride glasses", "design": {"Al": 0, "Mg": 0, "Sr": 44, "La": 0, "Y": 0, "Sc": 0, "Ta": 0, "Ti": 7, "nitrogen": 14}, "nominal_atomic_percent": {"Si": 19.93, "Sr": 17.9, "Ti": 2.85, "O": 51.01, "N": 8.3}, "method": "One small cell of this glass, which a learned potential quenched from the melt. r²SCAN in the DFT code relaxed the atoms without spin, in a cell whose volume the potential had set, and HSE06 was run on the result. A gap lies between a cell's highest filled and lowest empty levels at Γ, so tail and defect states count. The formation energy is from the elements' crystals and O₂ and N₂ molecules, with no correction. The quench is many orders of magnitude faster than any real melt's, and the glass has no hydrogen or pores, so a deposited film may be denser or lighter. This composition may crystallise, unmix or lose nitrogen when it is really melted.", "check_against_measurements": "None of these values has been checked against measurements.", "atoms_in_the_cell": {"N": 6, "O": 39, "Si": 15, "Sr": 14, "Ti": 2}, "shows_crystalline_order": false, "formation_energy_ev_per_atom": -2.878, "r2scan_gap_ev": 2.521, "hse06_gap_ev": 3.674, "relaxation": {"converged": true, "steps": 8, "energy_change_ev": -0.166, "largest_force_left_ev_per_angstrom": 0.034}, "structure_from_the_learned_potential": {"cubic_cell_side_angstrom": 10.441, "positions_angstrom": {"N": [[0.577, 4.484, 2.039], [10.405, 5.994, 10.02], [3.125, 7.774, 1.743], [4.212, 10.098, 2.388], [6.416, 1.053, 5.861], [8.953, 7.031, 4.888]], "O": [[5.182, 7.817, 3.65], [5.583, 4.549, 8.689], [3.659, 4.769, 3.445], [1.545, 3.795, 10.044], [3.774, 2.434, 2.162], [5.691, 7.107, 0.772], [8.745, 10.161, 6.318], [10.072, 7.882, 2.493], [6.331, 4.55, 1.314], [1.098, 9.415, 10.023], [3.248, 0.869, 0.239], [4.172, 8.777, 9.979], [3.527, 6.209, 9.883], [6.717, 6.847, 6.426], [9.041, 7.023, 7.809], [4.181, 2.373, 4.772], [3.64, 4.979, 6.905], [9.147, 0.031, 1.109], [1.997, 7.723, 6.805], [10.062, 1.995, 2.892], [4.044, 2.544, 7.966], [8.562, 4.882, 6.55], [1.599, 10.216, 6.037], [2.77, 8.578, 4.336], [8.899, 2.326, 6.195], [9.41, 3.433, 0.108], [7.68, 6.04, 9.983], [5.818, 1.251, 0.81], [1.252, 9.987, 1.958], [7.74, 6.598, 2.287], [5.838, 3.696, 6.233], [7.582, 1.252, 8.29], [8.947, 8.317, 10.076], [0.52, 3.753, 6.93], [4.149, 9.278, 6.613], [1.83, 2.893, 3.964], [6.549, 3.039, 3.845], [7.971, 9.055, 3.329], [10.018, 4.112, 4.495]], "Si": [[0.239, 4.506, 0.361], [5.845, 2.433, 5.142], [8.305, 6.522, 6.341], [0.363, 3.373, 3.246], [4.36, 1.032, 1.489], [9.646, 3.765, 6.032], [2.673, 8.962, 5.978], [4.089, 7.355, 0.396], [3.904, 8.598, 3.089], [6.891, 5.993, 0.991], [9.073, 6.793, 9.497], [7.9, 1.07, 6.699], [8.665, 7.577, 3.336], [3.41, 3.203, 3.567], [4.745, 3.933, 7.454]], "Sr": [[2.226, 2.111, 6.418], [0.671, 1.645, 0.549], [7.828, 3.688, 8.72], [0.016, 9.142, 7.733], [1.6, 5.546, 8.166], [1.554, 6.381, 3.36], [5.909, 5.486, 4.146], [4.656, 7.039, 7.773], [5.147, 0.502, 8.507], [10.187, 10.294, 4.075], [6.82, 9.401, 1.254], [7.781, 2.554, 1.87], [4.023, 3.904, 0.084], [6.486, 9.096, 5.263]], "Ti": [[2.609, 9.531, 0.761], [10.191, 9.079, 0.937]]}}, "structure_relaxed_by_dft": {"cubic_cell_side_angstrom": 10.441, "positions_angstrom": {"N": [[0.689, 4.396, 1.993], [10.395, 5.975, 10.028], [3.135, 7.784, 1.743], [4.24, 10.07, 2.377], [6.399, 1.026, 5.894], [8.904, 7.118, 4.885]], "O": [[5.159, 7.785, 3.696], [5.57, 4.48, 8.725], [3.643, 4.745, 3.522], [1.525, 3.777, 9.961], [3.813, 2.451, 2.21], [5.703, 7.152, 0.784], [8.791, 10.208, 6.304], [10.076, 7.881, 2.475], [6.31, 4.594, 1.343], [1.142, 9.437, 10.01], [3.24, 0.898, 0.308], [4.173, 8.792, 9.964], [3.544, 6.219, 9.896], [6.718, 6.887, 6.495], [9.074, 7.005, 7.803], [4.155, 2.339, 4.817], [3.6, 4.894, 6.97], [9.21, 0.028, 1.059], [2.016, 7.743, 6.821], [10.041, 1.972, 2.892], [4.055, 2.472, 7.96], [8.497, 4.904, 6.475], [1.639, 10.245, 6.09], [2.743, 8.588, 4.341], [8.844, 2.374, 6.196], [9.402, 3.418, 0.136], [7.672, 6.055, 9.986], [5.827, 1.27, 0.853], [1.276, 9.936, 1.976], [7.754, 6.608, 2.277], [5.828, 3.676, 6.256], [7.587, 1.246, 8.281], [8.963, 8.327, 10.043], [0.459, 3.821, 6.887], [4.191, 9.244, 6.578], [1.812, 2.857, 3.992], [6.524, 3.016, 3.87], [7.953, 9.086, 3.26], [9.973, 4.107, 4.43]], "Si": [[0.246, 4.477, 0.332], [5.824, 2.406, 5.171], [8.293, 6.549, 6.341], [0.37, 3.347, 3.231], [4.374, 1.049, 1.533], [9.597, 3.795, 5.976], [2.692, 8.976, 5.992], [4.101, 7.384, 0.384], [3.902, 8.581, 3.112], [6.885, 6.021, 0.993], [9.075, 6.787, 9.508], [7.902, 1.078, 6.69], [8.661, 7.615, 3.304], [3.396, 3.181, 3.618], [4.74, 3.877, 7.485]], "Sr": [[2.194, 2.2, 6.457], [0.708, 1.66, 0.584], [7.851, 3.68, 8.696], [0.029, 9.134, 7.723], [1.558, 5.59, 8.136], [1.57, 6.361, 3.29], [5.914, 5.444, 4.137], [4.625, 6.989, 7.754], [5.149, 0.445, 8.382], [10.233, 10.279, 4.085], [6.828, 9.428, 1.178], [7.757, 2.606, 1.89], [3.976, 3.926, 0.108], [6.512, 9.084, 5.233]], "Ti": [[2.639, 9.565, 0.809], [10.228, 9.083, 0.907]]}}, "run_times": ["a learned potential's quench at 7 K/ps in LAMMPS, 4 melts to a run, 4 runs (396 to 403 atoms): 2,949 to 2,991 s each on 4 vCPUs (AMD EPYC).", "a learned potential's quench of 6 small cells in LAMMPS (79 atoms): 155 s on 4 vCPUs (AMD EPYC).", "r²SCAN relaxation, 6 runs (76 to 81 atoms): 39 to 155 s each on 16 vCPUs (Intel Xeon).", "r²SCAN single point, 6 runs (76 to 81 atoms): 8 to 18 s each on 16 vCPUs (Intel Xeon).", "HSE06 single point, 6 runs (76 to 81 atoms): 21 to 33 s each on 16 vCPUs (Intel Xeon)."]}